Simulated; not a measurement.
{"formula": "Ba3CrN4", "space_group": "Pbca", "property": "orbital make-up of the electronic states", "method": {"name": "r²SCAN, with Löwdin's projections of the states", "program": "our DFT code", "known_error": "In our tests on 61 crystals, our DFT code and VASP agreed within 0.05 eV on a centre and 1 point on a share nine times in ten, but another choice of orbitals often changes a share by 10 to 60% of itself, and typically moves a centre by 0.1 eV, or by 0.3 for an early metal's d and 0.7 for a metal's p."}, "notes": ["Our DFT code projects the states on free atoms' orbitals, made orthogonal by Löwdin's method, and our own script averages over energy, so counts and shares are approximate.", "A shell's centre is the mean energy of the middle 80% of its filled states, over all its element's atoms, and its marks are the means around their 10% and 90% points. Its count includes its share of the bonds, so a formally empty shell has one too.", "What a shell has below the lowest energy that is counted, as in the 2s bands of N, O and F, is left out, so its count can be short.", "Energies are from the valence-band top, and states are counted down to −12 eV, or −17 for Ba 5p. A shell may have gaps between its marks, so its centre is a mean and needn't be a level. Weight in a distant band can pull a mark far out, and the centre too.", "The shares of the highest filled and the lowest empty state are means over any states that are degenerate with them. Those within 0.3 eV can differ, since a flatter band nearby can outweigh that state.", "The rest of the states lies in shells that aren't named, such as most elements' outer s, or in no orbital, as between the atoms. Most metals' empty p shells aren't projected on, so their neighbours' counts and shares take in part of that weight.", "The empty d shell of Ba is projected on for the shares, and not for the counts.", "The d shell of Ba is wide enough to take in part of the neighbours' states, so its weight in the filled states can be too high.", "These states are calculated without spin–orbit coupling, which would split Ba 5p.", "The remaining notes are on the crystal's structure and ground state.", "The gap in r²SCAN is typically 20 to 30% too narrow, by our tests."], "caution": "The crystal's structure or ground state is in some doubt; see the notes after the results.", "structure": {"cell": {"a": 10.211, "b": 11.785, "c": 10.571}, "sites": [["Ba", "8c", 0.0321, 0.1065, 0.128], ["Ba", "8c", 0.1217, 0.6446, 0.0283], ["Ba", "8c", 0.1983, 0.1182, 0.7265], ["Cr", "8c", 0.2007, 0.113, 0.405], ["N", "8c", 0.0812, 0.0182, 0.3517], ["N", "8c", 0.1279, 0.2179, 0.4942], ["N", "8c", 0.1919, 0.5398, 0.5036], ["N", "8c", 0.2132, 0.6702, 0.2773]], "relaxed_in": "r²SCAN", "starting_structure": "a guess, made by putting other elements into another crystal's structure, and relaxing or resizing it with learned potentials"}, "values": {"filled_shells": {"Ba 5p": {"electrons_per_atom": 5.9, "centre_eV": -11.96, "lower_mark_eV": -13.6, "upper_mark_eV": -10.7}, "Cr 3d": {"electrons_per_atom": 4.4, "centre_eV": -2.84, "lower_mark_eV": -4.9, "upper_mark_eV": -2.4}, "N 2p": {"electrons_per_atom": 4.4, "centre_eV": -1.65, "lower_mark_eV": -3.0, "upper_mark_eV": -0.2}}, "shares_within_0.3_eV_of_the_valence_band_top_percent": {"N 2p": 84, "Ba 5d": 11, "Cr 3d": 1, "the rest": 4}, "shares_within_0.3_eV_of_the_conduction_band_bottom_percent": {"Ba 5d": 49, "Cr 3d": 27, "N 2p": 12, "the rest": 11}, "shares_of_the_highest_filled_state_percent": {"N 2p": 82, "Ba 5d": 12, "Cr 3d": 1, "the rest": 5}, "shares_of_the_lowest_empty_state_percent": {"Ba 5d": 53, "Cr 3d": 25, "N 2p": 12, "the rest": 10}}, "ground_state": {"method": "r²SCAN", "program": "our DFT code", "energy_above_hull_meV_per_atom": 0, "magnetic_order": "none"}, "notes_on_the_results": {"notes": ["The highest energy at which Ba 5p holds most of the states is −10.55 eV, and the next band begins 7.25 eV above that.", "The remaining notes are on the crystal's structure and ground state.", "Learned potentials relaxed some other structures of this formula and put them higher, and DFT didn't calculate them, so one may still be lower."]}, "run_times": {"this_property": ["Our DFT code, r²SCAN single point with density of states, 2 runs (64 atoms, 3×3×3 k-mesh, 180-point k-mesh for the density of states): 7.5 to 9.9 min each on 16 vCPUs (Intel Xeon).", "Of these, the runs added for the analysis of the shells (methods run: r²SCAN) used 2.0 vCPU-hours.", "Of these, the runs added for the analysis of the band edges (methods run: r²SCAN) used 2.6 vCPU-hours.", "A calculation may also rest on runs that weren't added for it."]}}